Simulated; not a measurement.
{"formula": "CaB9N", "space_group": "R-3m", "property": "effective masses", "method": {"name": "r²SCAN without spin–orbit coupling or phonons, as the bare bands' conductivity masses, averaged over each edge's carriers at 300 K", "program": "The DFT code and BoltzTraP2 26.3.1", "known_error": "In our tests against HSE06 with spin–orbit coupling, r²SCAN's mean masses were 8% off for the electrons of 12 semiconductors and 13% off for the holes of nine, which were mostly too light."}, "notes": ["A carrier's mass is the harmonic mean over directions.", "The distance to the next band is the least at one k-point, among the states within 0.1 eV of the edge.", "Coordinates of k are in the reciprocal axes of the conventional cell."], "structure": {"cell": {"a": 5.541, "c": 20.444}, "sites": [["Ca", "6c", 0, 0, 0.2006], ["B", "18h", 0.1034, 0.8966, 0.5362], ["B", "18h", 0.1074, 0.8926, 0.0681], ["B", "18h", 0.1564, 0.8436, 0.6808], ["N", "6c", 0, 0, 0.3103]], "relaxed_in": "r²SCAN", "starting_structure": "a guess, made by putting other elements into another crystal's structure, and relaxing or resizing it with learned potentials"}, "values": {"electron_mass_mₑ": 0.59, "electron_masses_by_direction_mₑ": {"in the ab plane": 0.61, "along c": 0.55}, "electron_density_of_states_mass_mₑ": 1.4, "effective_density_of_conduction_states_at_300_K_per_cm3": 4e+19, "conduction_bottom_at": "zone-boundary point k = (0.5, 0, 0.5)", "distance_to_the_next_conduction_band_eV": 1.78, "hole_mass_mₑ": 0.38, "hole_masses_by_direction_mₑ": {"in the ab plane": 0.41, "along c": 0.34}, "hole_density_of_states_mass_mₑ": 0.79, "effective_density_of_valence_states_at_300_K_per_cm3": 1.8e+19, "valence_top_at": "zone-boundary point k = (0.5, 0, 0.5)", "distance_to_the_next_valence_band_eV": 0.86}, "ground_state": {"method": "r²SCAN", "program": "dft", "energy_above_hull_meV_per_atom": 0, "magnetic_order": "none"}, "notes_on_the_results": {"notes": ["The remaining notes are on the crystal's structure and ground state.", "At its size, the gap in r²SCAN is typically 20 to 40% too narrow, by our tests, and can be under half the real one."]}, "run_times": {"this_property": ["r²SCAN single point with band energies (22 atoms, 4×4×4 k-mesh, bands at 40 k-points): 11 s on 4 vCPUs (AMD EPYC).", "r²SCAN single point with band energies, 5 runs (22 atoms, 4×4×4 k-mesh): from 7 s (bands at 113 k-points) to 12 s (bands at 320 k-points) on 16 vCPUs (AMD EPYC), summing to 46 s.", "BoltzTraP2, band interpolation and Boltzmann transport (22 atoms, 2 bands, 533 irreducible k-points): 26 s on 4 vCPUs (AMD EPYC).", "Together these used 15 vCPU-minutes."]}}